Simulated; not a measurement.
{"formula": "TlGdP2S6", "space_group": "P2_1", "property": "magnetic ordering temperature, exchange couplings and magnons", "method": {"name": "r²SCAN+rVV10 fit to collinear orders' energies, with a classical Monte Carlo", "program": "The DFT code and UppASD 6.0.2", "known_error": "Our tests had too few crystals with such spins to give its error."}, "notes": ["These values belong to the calculated collinear order, which may well not be the real one, and another order would have others.", "The couplings are from the energies of collinear orders, with the relaxed crystal held. 15 runs were made, in cells of up to 40 atoms. The k-meshes have 12 to 24 points.", "The Curie–Weiss temperature is much rougher than an ordering temperature, and can have the wrong sign where couplings compete.", "A coupling's neighbours are the number of such pairs that an atom of its first site has, on average.", "With the same couplings, quantum spins S would have mean-field and Curie–Weiss temperatures (S + 1)/S times as large as these classical ones.", "The model leaves out the spins' dipolar energy, which matters where they order at a few kelvin.", "The values leave out spin–orbit coupling.", "The remaining notes are on the crystal's structure and ground state.", "The gap in r²SCAN+rVV10 is typically 20 to 30% too narrow, by our tests.", "With spin–orbit coupling a gap in r²SCAN+rVV10 is usually too narrow, so it needn't be nearer the real one than the gap without.", "r²SCAN+rVV10 can choose the wrong magnetic order, or give one to a crystal that really has none."], "caution": "Some of these results are doubtful; see the notes after them.", "values": {"curie_temperature_K": 1.1, "mean_field_temperature_K": 2.7, "curie_weiss_temperature_K": 2.7, "model_keeps_the_order": true, "magnon_bandwidth_meV": 0.34, "mean_spins_with_what_they_induce_μB": {"Gd": 7.0}, "chief_couplings": [{"pair": "Gd–Gd", "distance_Å": 4.57, "neighbours": 2, "J_meV": 0.23}, {"pair": "Gd–Gd", "distance_Å": 5.22, "neighbours": 2, "J_meV": 0.05}, {"pair": "Gd–Gd", "distance_Å": 6.48, "neighbours": 2, "J_meV": 0.07}]}, "structure": {"cell": {"a": 6.477, "b": 7.298, "c": 9.877, "beta": 91.76}, "sites": [["Tl", "2a", 0.1869, 0, -0.0042], ["Gd", "2a", 0.2878, 0.775, 0.4979], ["P", "2a", 0.1778, 0.2828, 0.3269], ["P", "2a", 0.3068, 0.5103, 0.2052], ["S", "2a", 0.0997, 0.7114, 0.2327], ["S", "2a", 0.0918, 0.6944, 0.7535], ["S", "2a", 0.1332, 0.401, 0.5122], ["S", "2a", 0.3409, 0.4237, 0.0178], ["S", "2a", 0.4082, 0.0899, 0.3316], ["S", "2a", 0.4366, 0.0803, 0.6768]], "relaxed_in": "r²SCAN+rVV10", "starting_structure": "a guess, made by putting other elements into another crystal's structure, and relaxing or resizing it with learned potentials"}, "ground_state": {"method": "r²SCAN+rVV10", "program": "dft", "energy_above_hull_meV_per_atom": 0, "magnetic_order": "ferromagnetic", "kind_of_order_is_decided_in_this_method": false}, "notes_on_the_results": {"notes": ["They are fitted to E = −Σ J e·e over pairs of unit vectors, so a positive J favours parallel spins. There are 5 couplings, out to 9.9 Å, which take in those of longer bonds. Of the couplings, 2 are too small to tell from none, and taken as none. The fit misses the energies by 0.00 meV per spin, where those energies span 0.60 meV per spin.", "All of one atom's couplings add up to: Gd +0.70 meV.", "In the model this order is stable against every small turn, so no spiral, canting or other order lies lower.", "In one direction its order has next to no stiffness, since its layers or chains are hardly coupled or since couplings cancel, and a lone layer or chain of such spins never quite orders. So the Monte Carlo's figure is only an estimate: the temperature at which the order spreads across the finite sample that was simulated, or across one of its layers. Whether and where the real crystal orders would depend on its anisotropy and on quantum fluctuations, which are left out.", "The magnons are from linear spin-wave theory without anisotropy, and some spins twist almost freely, at least in one direction, so no stiffness is given for the long waves.", "The remaining notes are on the crystal's structure and ground state.", "The magnetic order is undecided, since the lowest states are too close to rank with confidence."]}, "run_times": {"this_property": ["r²SCAN+rVV10 single point, 15 runs (spin-polarised): from 9 s (20 atoms, 24 k-points) to 30 s (40 atoms, 12 k-points) on 16 vCPUs, summing to 4.8 min.", "UppASD, classical Heisenberg Monte Carlo temperature scan with the model's ground state and spin waves (2 spins and 6 couplings per cell, supercells of some thousands of spins): 40 s on 16 vCPUs (Intel Xeon).", "Together these used 88 vCPU-minutes."]}}